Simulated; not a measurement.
{"property": "how strain changes a point defect's energies", "host": "silicon", "formula": "Si", "defect": "an interstitial H", "symbol": "H_i", "method": "Plane-wave PAW DFT, in a supercell of 256 sites with one k-point away from Γ, Gaussian smearing of 0.01 eV and no symmetry, at 0 K and without vibrations, dispersion or spin–orbit coupling. Each charge starts from its own lowest site, structure and spin, which a search of many sites, rebonded shapes and random moves had found in r²SCAN and HSE06, without strain and with an older build. HSE06 relaxed the atoms to 0.005 eV/Å without strain, and to 0.01 at each strain of the series. DD-r²SCAN and r²SCAN each moved the atoms again, without strain. Each method has its own lattice and elastic constants, and its cutoff's middle is 510 eV in HSE06, 570 eV in DD-r²SCAN and 570 eV in r²SCAN. DD-r²SCAN is a dielectric-dependent global hybrid on r²SCAN, whose 8.5% of exact exchange is the inverse of r²SCAN's optical permittivity. G₀W₀ gives only the slope of the host's gap, on r²SCAN's orbitals and lattice and among 6×6×6 k-points, and warned that its gap or screening isn't converged. Each relaxed cell was searched for lower electronic states. A strained one starts from the unstrained structure and magnetic order, so another form may come lower under strain. Dipoles come from the stress less the perfect supercell's, averaged over the defect's own symmetry. Charged formation energies have Kumagai and Oba's correction, with r²SCAN's static permittivity and its slope in the strain. Their dipoles take the band edge's own slope, in place of the program's estimated offset.", "known_error": "Against measurements, and as a share of their mean size, HSE06 missed the volumes of 12 dopants in Si, Ge, GaAs and diamond by 20% on average, the pressure shifts of 16 levels in Si, Ge, GaAs and InP by 19%, and the traceless dipoles of 6 defects in Si and diamond by 26%, with every clear sign right. Most of those levels' shifts are largely the band's own. No other host was checked, and so no oxide or nitride.", "definitions": "Strain and stress are positive in tension. The conventional cell's a lies along x and its b in the plane of x and y, and tensors are listed as xx, yy, zz, yz, xz and xy. The elastic dipole is minus the formation energy's slope in the strain, with the atoms' chemical potentials fixed. The relaxation volume is that energy's slope in the pressure, where 1 Å³ is 6.24 meV/GPa. It's the crystal's change of volume at a fixed number of sites. An atom's listed neighbours are only its nearest, and may leave out bonds that are over about a tenth longer. A charged defect's values depend on where its electrons go, and have the Fermi level tied to the valence band's top unless they name the conduction band. Where a strain splits either edge, dipoles and slopes take its mean, while the series takes the highest valence state and the lowest conduction one. Under biaxial strain the crystal is a film on the named plane with a free face, and under uniaxial stress a bar along the named direction with free sides, both by linear elasticity. Slopes are for the printed orientation under each equivalent plane or direction. The series takes at each sign the one that lowers the energy most, as if the defect could turn. Each charge is oriented and turned by itself, so the difference of two charges' printed slopes needn't be a level's.", "notes": [], "host_crystal": {"space_group": "Fd-3m", "a_b_c_Å": {"HSE06": [5.439, 5.439, 5.439], "DD-r²SCAN": [5.438, 5.438, 5.438], "r²SCAN": [5.444, 5.444, 5.444]}, "volume_per_atom_Å3": {"HSE06": 20.11, "DD-r²SCAN": 20.1, "r²SCAN": 20.17}, "bulk_modulus_GPa": {"HSE06": 98, "DD-r²SCAN": 99, "r²SCAN": 97}, "elastic_constants_in_HSE06_GPa": {"C11": 169, "C12": 63, "C44": 81}, "band_gap_eV": {"HSE06": 1.14, "DD-r²SCAN": 1.13, "r²SCAN": 0.77}, "gap_under_pressure_meV_per_GPa": {"HSE06": -17.8, "DD-r²SCAN": -17.0, "r²SCAN": -17.7, "G₀W₀": -15.4}, "dipole_to_add_per_unit_charge_for_the_conduction_band_in_HSE06_eV": [-1.7, -1.7, -1.7, 0.0, 0.0, 0.0]}, "states": [{"charge": 1, "net_spin_μB": 0, "structure_in_HSE06": {"point_group_within_0.04_Å": "-3m", "in_words": "One H lies between the sites, with 2 Si at 1.58 Å. The host's other largest moves are Si by 0.41 Å and Si by 0.41 Å.", "nearest_atoms_Å": ["H 0.00 0.00 0.00", "Si 0.91 0.92 0.92", "Si -0.92 -0.91 -0.91"]}, "Bader_charges_and_volumes_in_HSE06": "H -0.76 e and 8.5 Å³", "elastic_dipole_eV": {"HSE06": [5.7, 5.7, 5.7, 1.5, 1.5, 1.5], "DD-r²SCAN": [5.7, 5.7, 5.7, 1.5, 1.5, 1.5], "r²SCAN": [5.6, 5.6, 5.6, 1.5, 1.5, 1.5]}, "relaxation_volume_Å3": {"HSE06": 9.3, "DD-r²SCAN": 9.2, "r²SCAN": 9.3}, "relaxation_volume_with_the_Fermi_level_at_the_conduction_band_Å3": {"HSE06": 6.5, "DD-r²SCAN": 6.5, "r²SCAN": 6.5}, "slopes_of_the_formation_energy": {"meV_per_%_of_biaxial_strain": {"(0 0 1), (0 1 0), (1 0 0)": {"HSE06": -72, "DD-r²SCAN": -72, "r²SCAN": -71}}, "meV_per_%_of_strain_under_uniaxial_stress": {"[1 1 0], [0 1 1], [1 0 1]": {"HSE06": -50, "DD-r²SCAN": -50, "r²SCAN": -50}, "[1 -1 0], [1 0 -1], [0 1 -1]": {"HSE06": -17, "DD-r²SCAN": -17, "r²SCAN": -17}}}}, {"charge": -1, "net_spin_μB": 0, "structure_in_HSE06": {"point_group_within_0.04_Å": "3m", "in_words": "One H lies between the sites, with 1 Si at 1.73 Å. The host's other largest moves are Si by 0.33 Å.", "nearest_atoms_Å": ["H 0.00 0.00 0.00", "Si 1.00 1.00 -1.00"]}, "Bader_charges_and_volumes_in_HSE06": "H -0.55 e and 6.6 Å³", "elastic_dipole_eV": {"HSE06": [0.1, 0.1, 0.1, 0.7, 0.7, -0.7], "DD-r²SCAN": [0.3, 0.3, 0.3, 0.7, 0.7, -0.7], "r²SCAN": [0.2, 0.2, 0.2, 0.7, 0.7, -0.7]}, "relaxation_volume_Å3": {"HSE06": 0.2, "DD-r²SCAN": 0.5, "r²SCAN": 0.4}, "relaxation_volume_with_the_Fermi_level_at_the_conduction_band_Å3": {"HSE06": 3.1, "DD-r²SCAN": 3.2, "r²SCAN": 3.2}, "slopes_of_the_formation_energy": {"meV_per_%_of_biaxial_strain": {"(0 0 1), (0 1 0), (1 0 0)": {"HSE06": -2, "DD-r²SCAN": -4, "r²SCAN": -3}}, "meV_per_%_of_strain_under_uniaxial_stress": {"[1 1 0], [1 0 -1], [0 1 -1]": {"HSE06": 7, "DD-r²SCAN": 6, "r²SCAN": 6}, "[1 -1 0], [0 1 1], [1 0 1]": {"HSE06": -8, "DD-r²SCAN": -10, "r²SCAN": -9}}}}], "levels": [{"transition": "(+1/-1)", "above_the_valence_band_eV": {"HSE06": 0.78, "DD-r²SCAN": 0.76, "r²SCAN": 0.55}, "growth_of_its_distance_from_the_valence_band_meV_per_GPa": {"HSE06": -28, "DD-r²SCAN": -27, "r²SCAN": -28}, "growth_of_its_distance_from_the_conduction_band_meV_per_GPa": {"HSE06": 11, "DD-r²SCAN": 10, "r²SCAN": 10}}], "agreement_of_the_methods": "Each of the defect's volumes and slopes has 3 methods. Of the 9 that aren't close to zero, they agree on every sign, and their range is a median 1% of the largest size. They agree on the order of the charges' volumes.", "series_in_HSE06": {"hydrostatic_pressure": {"volume_change_%": [-1.5, 0.0, 1.5], "pressure_GPa": [1.52, 0.0, -1.42], "band_gap_eV": [1.109, 1.136, 1.162], "charge_+1": {"change_in_formation_energy_meV": [87, 0, -84], "the_same_at_the_conduction_band_meV": [60, 0, -58], "mean_distance_from_H_to_its_2_nearest_Si_Å": [1.576, 1.583, 1.591]}, "charge_-1": {"change_in_formation_energy_meV": [1, 0, -3], "mean_distance_from_H_to_its_1_nearest_Si_Å": [1.734, 1.725, 1.712]}, "(+1/-1)_above_the_valence_band_eV": [0.74, 0.783, 0.823]}, "biaxial_strain_on_(0 0 1)_unless_another_is_named": {"strain_%": [-2.0, -1.0, 0.0, 1.0, 2.0], "stress_GPa": [-3.92, -1.9, 0.0, 1.8, 3.49], "volume_change_per_unit_strain": 1.26, "band_gap_eV": [0.89, 1.015, 1.136, 0.965, 0.8], "rise_of_the_valence_top_beyond_its_mean_slope_meV": [97, 46, 0, 86, 169], "what_spin–orbit_coupling_would_add_to_that_rise_meV": [0, 0, 0, -14, -15], "charge_+1": {"change_in_formation_energy_meV": [237, 117, 0, 14, 24], "the_same_at_the_conduction_band_meV": [-9, -4, 0, -157, -312], "mean_distance_from_H_to_its_2_nearest_Si_Å": [1.572, 1.578, 1.583, 1.59, 1.596]}, "charge_-1": {"change_in_formation_energy_meV": [-104, -47, 0, -91, -185], "mean_distance_from_H_to_its_1_nearest_Si_Å": [1.748, 1.737, 1.725, 1.712, 1.699]}, "(+1/-1)_above_the_valence_band_eV": [0.612, 0.701, 0.783, 0.731, 0.679]}, "uniaxial_stress_along_[1 1 0]_unless_another_is_named": {"strain_%": [-1.0, 0.0, 1.0], "stress_GPa": [-1.76, 0.0, 1.7], "volume_change_per_unit_strain": 0.59, "band_gap_eV": [1.027, 1.136, 1.048], "rise_of_the_valence_top_beyond_its_mean_slope_meV": [74, 0, 40], "what_spin–orbit_coupling_would_add_to_that_rise_meV": [-13, 0, -5], "charge_+1": {"direction": ["[1 -1 0]", null, "[1 1 0]"], "change_in_formation_energy_meV": [91, 0, -11], "the_same_at_the_conduction_band_meV": [-18, 0, -99], "mean_distance_from_H_to_its_2_nearest_Si_Å": [1.584, 1.583, 1.59]}, "charge_-1": {"direction": ["[1 1 0]", null, "[1 -1 0]"], "change_in_formation_energy_meV": [-83, 0, -50], "mean_distance_from_H_to_its_1_nearest_Si_Å": [1.725, 1.725, 1.716]}, "(+1/-1)_above_the_valence_band_eV": [0.696, 0.783, 0.763]}}, "run_times": ["HSE06 relaxation and search for lower states of the perfect supercell, in the DFT code (256 atoms): 48 s on one H200.", "HSE06 relaxation and search for lower states, in the DFT code, 2 runs (257 atoms): 52 s each on one H200.", "HSE06 relaxations and searches for lower states under strain of the perfect supercell, in the DFT code, 4 runs (256 atoms): 83 to 147 s each on one H200.", "HSE06 relaxations and searches for lower states under strain, in the DFT code (257 atoms): 331 s on one H100.", "HSE06 relaxations and searches for lower states under strain, in the DFT code (257 atoms): 328 s on one H200.", "DD-r²SCAN relaxation and search for lower states of the perfect supercell, in the DFT code (256 atoms): 62 s on one H200.", "DD-r²SCAN relaxation and search for lower states, in the DFT code (257 atoms): 67 s on one H100.", "DD-r²SCAN relaxation and search for lower states, in the DFT code (257 atoms): 71 s on one H200.", "r²SCAN relaxation and search for lower states of the perfect supercell, in the DFT code (256 atoms): 229 s on 16 vCPUs (AMD EPYC).", "r²SCAN relaxation and search for lower states, in the DFT code, 2 runs (257 atoms): 146 to 157 s each on 16 vCPUs (AMD EPYC)."]}